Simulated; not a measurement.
{"formula": "Rb2LiGdF6", "space_group": "Fm-3m", "property": "magnetocrystalline anisotropy and orbital moments", "method": {"name": "r²SCAN with spin–orbit coupling, by second variation with a local stand-in for r²SCAN's exchange–correlation kernel in the spins' response", "program": "dft", "known_error": "We haven't tested its orbital moments against measurements."}, "notes": ["These values belong to the calculated collinear order, which may well not be the real one, and another order would have others.", "The crystal and its order are cubic, so to second order in the coupling no direction is favoured. The fourth-order constant that is left isn't calculated.", "Orbital moments are means over a site's atoms, within atomic spheres, in second variation, and positive where parallel to the atom's spin.", "The finest k-mesh has 64 points, with 95 empty bands and a smearing of 0.05 eV.", "The remaining notes are on the crystal's structure and ground state.", "The gap of a halide in r²SCAN is typically 25 to 35% too narrow, by our tests.", "r²SCAN can choose the wrong magnetic order, or give one to a crystal that really has none."], "caution": "The crystal's structure or ground state is in some doubt; see the notes after the results.", "structure": {"cell": {"a": 8.593}, "sites": [["Rb", "8c", 0.25, 0.25, 0.25], ["Li", "4a", 0, 0, 0], ["Gd", "4b", 0.5, 0.5, 0.5], ["F", "24e", 0.243, 0, 0]], "relaxed_in": "r²SCAN", "starting_structure": "a guess, made by putting other elements into another crystal's structure, and relaxing or resizing it with learned potentials"}, "values": {"anisotropy_constant_MJ_per_m3": null, "spin_magnetisation_T": 0.51, "orbital_moments_μB": {"spins along a": {"Gd": 0.012}}}, "ground_state": {"method": "r²SCAN", "program": "dft", "energy_above_hull_meV_per_atom": 47, "magnetic_order": "ferromagnetic", "kind_of_order_is_decided_in_this_method": false}, "notes_on_the_results": {"notes": ["Spin–orbit coupling is added to the collinear state by second variation. In r²SCAN the spin moments within atomic spheres are Gd 6.83 μB. Without spin–orbit coupling, and on a rough k-mesh, the gap is about 6.2 eV.", "The remaining notes are on the crystal's structure and ground state.", "The magnetic order is undecided, since the lowest states are too close to rank with confidence."]}, "run_times": {"this_property": ["r²SCAN single point with force-theorem magnetic anisotropy (10 atoms, 4×4×4 k-mesh, spin-polarised): 28 s on 4 vCPUs (Intel Xeon)."]}}